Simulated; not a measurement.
{"formula": "Ra2SrRuO6", "space_group": "Fm-3m", "property": "magnetic ground state among collinear orders", "method": {"name": "r²SCAN", "program": "dft", "known_error": "On oxides and halides that come out as metals without a U in our tests, it told rightly whether a magnet has a net moment or is an antiferromagnet in 25 of 44, and gave moments to 32 of 38 that have no magnetic order."}, "notes": ["The moments are spins alone, and a site's is that within a sphere whose radius is about 0.4 of its atom's shortest bond. That holds only a third to three quarters of a 4d or 5d ion's spin.", "The values with spin–orbit coupling rest on a further run, with no atom moved and the spins started along c. All the others leave it out.", "Nearly all the compounds of Ra from which the hull is built are copies of like elements' compounds, so a missing competing phase is likelier than usual.", "Without a U, r²SCAN can turn an insulating oxide or halide with moments into a metal.", "The magnetic orders were compared without spin–orbit coupling, which is strong on Ru, and can change which is lowest.", "r²SCAN can give a metal moments that are too large, or that the real one lacks, and can choose the wrong order."], "caution": "Some of these results are doubtful; see the notes after them.", "structure": {"cell": {"a": 8.627}, "sites": [["Ra", "8c", 0.25, 0.25, 0.25], ["Sr", "4a", 0, 0, 0], ["Ru", "4b", 0.5, 0.5, 0.5], ["O", "24e", 0.2778, 0, 0]], "relaxed_in": "r²SCAN", "starting_structure": "a guess, made by putting other elements into another crystal's structure, with its cell estimated from like compounds, by learned potentials and a fit to DFT's volumes"}, "values": {"magnetic_order": "antiferromagnetic", "kind_of_order_is_decided_in_this_method": true, "net_moment_μB_per_formula_unit": 0.0, "site_moments_μB": {"Ru": [1.06, -1.06], "O": [0.06, -0.06]}, "with_spin_orbit": {"sizes_of_spin_moments_μB": {"Ru": 1.06}}, "without_it_on_the_same_k_points": {"sizes_of_spin_moments_μB": {"Ru": 1.06}}, "list_of_orders": [{"order": "the ground state's order (spins opposed in half of the Ru–Ru pairs at 6.10 Å)", "energy_meV_per_magnetic_atom": -8.7}, {"order": "parallel spins", "energy_meV_per_magnetic_atom": 0}, {"order": "spins opposed in 2/3 of the Ru–Ru pairs at 6.10 Å", "energy_meV_per_magnetic_atom": 5.9}, {"order": "no moments", "energy_meV_per_magnetic_atom": 369}]}, "ground_state": {"method": "r²SCAN", "program": "dft", "energy_above_hull_meV_per_atom": 0}, "notes_on_the_results": {"notes": ["By their coarse meshes of k-points, the list's energies can be several meV off.", "Spins are opposed in half of the Ru–Ru pairs at 6.10 Å and in all at 8.63 Å. The spins form alternating (111) layers, 5.0 Å apart. With its spins parallel, the net moment is 2.00 μB per formula unit, which counts the spin outside the spheres too.", "This is the lowest state found from eight collinear starts. The list's distances and energies, per Ru, are from rougher runs with fewer k-points, on the structure relaxed from parallel spins. With the two compared states relaxed and with the full k-points, this state lies 10.6 meV per Ru below parallel spins.", "The Ru ions lie on a symmetry axis and, by a rough count from the net moment, may have their d level partly filled. Uniform strains that split it led to no clearly lower state, but no run started from a Jahn–Teller distortion that alternates from ion to ion. So r²SCAN could have missed a gap that needs such a distortion, or an order of the orbitals or charges.", "In its magnetic order, a distortion strains the crystal by up to 0.5% and shifts atoms by up to 0.02 Å, which is averaged out in the structure that is given."]}}